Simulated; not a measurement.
{"title": "Ordered monolayers of R–NH₂ (R = butyl) on bare TiN(100)", "method": "Plane-wave PAW DFT in VASP 6.6.1, at 0 K with no vibrations. rev-vdW-DF2 relaxed the structures, and r²SCAN+rVV10, optB88-vdW and BEEF-vdW are single points on those. The three vdW-DFs use VASP's recommended PAW datasets at 500 eV, and r²SCAN+rVV10 harder ones at 600 eV. The single points have real-space projectors, a dipole correction and on a metal a finer mesh of k-points than the relaxations. Smearing is Gaussian, of 0.15 eV on a metal and otherwise 0.03, and energies are extrapolated to none. At each density, rigid molecules with extended chains were packed from random starts, the learned potential PET-MAD-S with D3 relaxed and varied the best of those, and DFT relaxed the lowest few. The free molecule is the lowest of up to four conformers, with its chain extended.", "known_errors": "This kind of calculation missed our marks against measured monolayers, each of which was compared at its measured density, or else at the one with the lowest energy per molecule. For 33 layers the change of work function was off by 0.5 to 0.6 eV (69 to 87%, by the functional), mostly too negative, which is about as poor as guessing one value. Only 8 of those were measured from a clean face, and there rev-vdW-DF2 was off by 0.4 eV (56%). The tilts of 22 were off by 23° (109%), mostly too large. The thicknesses of 13 were off by 18%, and the densities of 18 by 19%, both mostly too small. The energies are unchecked. A second, harder search of 55 random layers found a packing over 0.1 eV lower for 3 of them, by up to 0.3 eV (16%). It moved their changes of work function, which depend strongly on the packing, by about 0.14 eV (12%) on average, and by up to 1.6 eV. Finer k-points moved 16 layers' energies by at most 0.02 eV (0.3% on average). The layer is a perfect crystal with at most three molecules in its cell, on a flat face. So small a cell can space the heads unevenly, which overstates a layer's crowding. A real layer has disordered chains, domains and pinholes, and may rebuild the face, as thiolates do on Cu, Ag and Au by binding adatoms. The search started from the stated form of the head, with acidic protons free to move, so another form may be lower. No barrier to forming the layer, or to its falling apart, was calculated. The energies leave out the entropy that a gas loses on binding, and any solvent, so they don't by themselves say which density forms. ", "face": {"name": "bare TiN(100)", "made": "The slab was cut from the bulk crystal, with 4 atomic layers. The lowest 2 are held at the bulk's places. It keeps the lattice constants of r²SCAN+rVV10, and was relaxed again in each layer's own cell."}, "molecule": {"formula": "C₄H₁₁N", "smiles": "NCCCC", "R": "butyl"}, "equation": "R–NH₂ → RNH₂*", "notation": "* marks what is on the face, and a negative energy is downhill from the clean face and the gas. A tilt is from the face's normal, and the thickness runs from the clean face's highest atom to each molecule's highest, both other than H, and is averaged over the cell's molecules. The change of work function is that of the vacuum level over the face, against that under the slab.", "layers": [{"molecules_per_nm²": 4.48, "area_per_molecule_Å²": 22.3, "molecules_in_the_cell": 2, "k_points": "4×10", "energy_of_the_equation_per_molecule_eV": {"rev-vdW-DF2": -1.07, "r²SCAN+rVV10": -1.19, "optB88-vdW": -1.25, "BEEF-vdW": -0.67}, "energy_per_area_in_rev-vdW-DF2_eV_per_nm²": -4.8, "change_of_work_function_eV": {"r²SCAN+rVV10": -1.8}, "work_function_of_the_clean_slab_eV": {"rev-vdW-DF2": 3.19, "r²SCAN+rVV10": 2.79, "optB88-vdW": 3.18, "BEEF-vdW": 3.14}, "tilt_of_each_tail_degrees": [58, 33], "thickness_Å": 5.8, "gauche_bonds_within_the_cell's_tails": 0, "each_molecule's_bonds_to_the_face_Å": ["N–Ti 2.33", "N–Ti 2.32"], "packings_relaxed_with_the_potential": 80, "DFT's_other_packings_above_it_eV_per_molecule": [0.01, 0.04]}, {"molecules_per_nm²": 3.74, "area_per_molecule_Å²": 26.8, "molecules_in_the_cell": 1, "k_points": "7×10", "energy_of_the_equation_per_molecule_eV": {"rev-vdW-DF2": -1.11, "r²SCAN+rVV10": -1.23, "optB88-vdW": -1.29, "BEEF-vdW": -0.74}, "energy_per_area_in_rev-vdW-DF2_eV_per_nm²": -4.2, "change_of_work_function_eV": {"r²SCAN+rVV10": -1.5}, "work_function_of_the_clean_slab_eV": {"rev-vdW-DF2": 3.2, "r²SCAN+rVV10": 2.79, "optB88-vdW": 3.2, "BEEF-vdW": 3.15}, "tilt_of_each_tail_degrees": [65], "thickness_Å": 4.8, "gauche_bonds_within_the_cell's_tails": 0, "each_molecule's_bonds_to_the_face_Å": ["N–Ti 2.36"], "packings_relaxed_with_the_potential": 62, "DFT's_other_packings_above_it_eV_per_molecule": [0.0, 0.04]}, {"molecules_per_nm²": 3.2, "area_per_molecule_Å²": 31.2, "molecules_in_the_cell": 2, "k_points": "5×6", "energy_of_the_equation_per_molecule_eV": {"rev-vdW-DF2": -1.2, "r²SCAN+rVV10": -1.31, "optB88-vdW": -1.37, "BEEF-vdW": -0.84}, "energy_per_area_in_rev-vdW-DF2_eV_per_nm²": -3.8, "change_of_work_function_eV": {"r²SCAN+rVV10": -1.42}, "work_function_of_the_clean_slab_eV": {"rev-vdW-DF2": 3.19, "r²SCAN+rVV10": 2.79, "optB88-vdW": 3.19, "BEEF-vdW": 3.15}, "tilt_of_each_tail_degrees": [65, 66], "thickness_Å": 4.6, "gauche_bonds_within_the_cell's_tails": 0, "each_molecule's_bonds_to_the_face_Å": ["N–Ti 2.32", "N–Ti 2.31"], "packings_relaxed_with_the_potential": 80, "DFT's_other_packings_above_it_eV_per_molecule": [0.04, 0.05]}], "between_the_densities": {"molecules_per_nm²_with_the_lowest_energy_per_molecule": {"rev-vdW-DF2": 3.2, "r²SCAN+rVV10": 3.2, "optB88-vdW": 3.2, "BEEF-vdW": 3.2}, "one_density_is_within_0.05_eV_of_the_lowest_in_every_method": true, "energy_of_each_added_molecule_eV": {"from 3.20 to 3.74 per nm²": {"rev-vdW-DF2": -0.6, "r²SCAN+rVV10": -0.8, "optB88-vdW": -0.8, "BEEF-vdW": -0.2}, "from 3.74 to 4.48 per nm²": {"rev-vdW-DF2": -0.9, "r²SCAN+rVV10": -1.0, "optB88-vdW": -1.1, "BEEF-vdW": -0.3}}, "note": "An added molecule's energy is a small difference between two layers, which magnifies their errors several times."}, "structure_of_one_layer": {"molecules_per_nm²": 4.48, "cell_Å": [[-0.0, 10.77, 0.0], [-4.142, -0.828, 0.0], [0.0, 0.0, 36.0]], "atoms_Å": ["Ti -0.41 2.07 1.00 held", "N -2.49 1.66 1.00 held", "Ti -2.49 1.66 3.11 held", "N -0.41 2.07 3.11 held", "Ti -0.42 2.09 5.23", "N -2.49 1.65 5.24", "Ti -2.49 1.65 7.23", "N -2.90 3.73 7.40", "Ti -2.90 3.73 1.00 held", "N -0.83 4.14 1.00 held", "Ti -0.83 4.14 3.11 held", "N -2.90 3.73 3.11 held", "Ti -2.90 3.73 5.24", "N -0.83 4.15 5.24", "Ti -0.82 4.13 7.31", "N -1.24 6.21 7.40", "Ti -3.73 7.87 1.00 held", "N -1.66 8.28 1.00 held", "Ti -1.66 8.28 3.11 held", "N -3.73 7.87 3.11 held", "Ti -3.73 7.87 5.24", "N -1.66 8.28 5.24", "Ti -1.66 8.31 7.31", "N -2.07 -0.40 7.40", "Ti -2.07 -0.41 1.00 held", "N 0.00 0.00 1.00 held", "Ti 0.00 0.00 3.11 held", "N -2.07 -0.41 3.11 held", "Ti -2.07 -0.43 5.23", "N -0.00 0.00 5.24", "Ti -0.00 0.00 7.23", "N -0.41 2.06 7.40", "Ti -1.24 6.21 1.00 held", "N -3.31 5.80 1.00 held", "Ti -3.31 5.80 3.11 held", "N -1.24 6.21 3.11 held", "Ti -1.24 6.21 5.25", "N -3.31 5.80 5.24", "Ti -3.32 5.80 7.22", "N -3.73 7.87 7.40", "N -5.84 7.28 9.63", "C -6.81 8.00 10.47", "C -6.22 9.28 11.05", "C -7.25 10.10 11.82", "C -6.67 11.33 12.51", "H -6.05 6.28 9.58", "H -4.89 7.37 10.00", "H -7.17 7.37 11.31", "H -7.68 8.25 9.84", "H -5.37 9.03 11.71", "H -5.81 9.89 10.21", "H -7.73 9.45 12.58", "H -8.05 10.40 11.13", "H -5.92 11.05 13.27", "H -6.16 11.99 11.78", "H -7.45 11.92 13.01", "N -0.97 3.98 9.62", "C -0.33 4.89 10.58", "C -1.21 5.27 11.77", "C -0.54 6.27 12.72", "C -1.44 6.75 13.86", "H -1.99 4.06 9.63", "H -0.73 3.00 9.78", "H -0.03 5.81 10.04", "H 0.59 4.41 10.94", "H -2.15 5.70 11.39", "H -1.49 4.36 12.34", "H -0.20 7.14 12.13", "H 0.37 5.81 13.13", "H -2.33 7.27 13.47", "H -1.78 5.91 14.48", "H -0.90 7.45 14.52"]}, "run_times": ["rev-vdW-DF2 relaxation of a molecule in VASP, with the learned potential PET-MAD-S choosing the steps, 2 runs (16 atoms): 189 to 276 s each on 32 vCPUs (AMD EPYC).", "single points of a molecule in VASP, in rev-vdW-DF2, optB88-vdW, BEEF-vdW (16 atoms): 224 s on 32 vCPUs (AMD EPYC).", "single points of a molecule in VASP, in r²SCAN+rVV10 (16 atoms): 197 s on 32 vCPUs (Intel Xeon).", "search over packings with the learned potential PET-MAD-S and D3, 2 runs (72 to 88 atoms): 241 to 318 s each on 32 vCPUs (AMD EPYC, Intel Xeon).", "rev-vdW-DF2 relaxation in VASP, with the learned potential PET-MAD-S choosing the steps, 8 runs (56 to 88 atoms): 926 to 5,789 s each on 32 vCPUs (AMD EPYC, Intel Xeon).", "rev-vdW-DF2 relaxation in VASP, with the learned potential PET-MAD-S choosing the steps, 8 runs (24 to 40 atoms): 831 to 2,972 s each on 16 vCPUs (AMD EPYC, Intel Xeon).", "single points in VASP, in rev-vdW-DF2, optB88-vdW, BEEF-vdW, 4 runs (56 to 88 atoms): 3,522 to 5,126 s each on 32 vCPUs (AMD EPYC).", "single points in VASP, in rev-vdW-DF2, optB88-vdW, BEEF-vdW, 4 runs (24 to 40 atoms): 1,912 to 4,457 s each on 16 vCPUs (AMD EPYC).", "single points in VASP, in r²SCAN+rVV10, 6 runs (24 to 88 atoms): 2,688 to 25,580 s each on 32 vCPUs (AMD EPYC, Intel Xeon).", "single points in VASP, in rev-vdW-DF2, with spin, 2 runs (72 to 88 atoms): 782 to 2,256 s each on 32 vCPUs (AMD EPYC).", "search over packings with the learned potential PET-MAD-S and D3 (40 atoms): 183 s on 16 vCPUs (AMD EPYC).", "single points in VASP, in rev-vdW-DF2, with spin (40 atoms): 800 s on 16 vCPUs (AMD EPYC)."]}